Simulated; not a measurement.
{"formula": "La5Y3O12", "space_group": "I2_12_12_1", "property": "Bader charges", "method": {"name": "r²SCAN, with Bader's analysis of the density", "program": "our DFT code", "known_error": "In our tests on over 100 crystals, our DFT code's and VASP's mean charges of an element differed by 0.01 e in the median, and by about 0.3 e at most, in perchlorates, where our DFT code's match a calculation with all the electrons."}, "notes": ["A Bader charge is not an oxidation state: in a salt it's usually smaller, and in an alloy it also counts how the atoms share the space.", "Our own script averages the atoms' charges, and gives any maximum of the density on a bond between two like atoms of a non-metal or metalloid to those atoms.", "The remaining notes are on the crystal's structure and ground state.", "The gap in r²SCAN is typically 20 to 30% too narrow, by our tests."], "values": {"mean_charges_e": {"La": 2.09, "Y": 2.22, "O": -1.43}, "mean_basin_volumes_Å3": {"La": 19.8, "Y": 13.4, "O": 16.8}}, "structure": {"cell": {"a": 11.066, "b": 11.075, "c": 11.144}, "sites": [["La", "4a", 0.2182, 0, 0.25], ["La", "4a", 0.7222, 0, 0.25], ["La", "4b", 0.25, 0.7813, 0], ["La", "4c", 0, 0.25, 0.2144], ["La", "4c", 0, 0.25, 0.7217], ["Y", "4b", 0.25, 0.2848, 0], ["Y", "8d", 0.0003, 0.0039, 0.9976], ["O", "8d", 0.0932, 0.1317, 0.3735], ["O", "8d", 0.1038, 0.3591, 0.8761], ["O", "8d", 0.126, 0.0945, 0.6355], ["O", "8d", 0.1281, 0.4026, 0.1291], ["O", "8d", 0.1346, 0.3746, 0.5964], ["O", "8d", 0.14, 0.1333, 0.0901]], "relaxed_in": "r²SCAN", "starting_structure": "a guess, made by putting other elements into another crystal's structure, and relaxing or resizing it with learned potentials"}, "ground_state": {"method": "r²SCAN", "program": "our DFT code", "energy_above_hull_meV_per_atom": 28, "magnetic_order": "none"}, "run_times": {"this_property": ["Our DFT code, r²SCAN single point with Bader charges (40 atoms, 72 k-points): 33 s on 16 vCPUs (AMD EPYC)."]}}